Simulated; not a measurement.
{"formula": "K3Mo2O6F3", "space_group": "P6_3/mmc", "property": "orbital make-up of the electronic states", "method": {"name": "r²SCAN, with Löwdin's projections of the states", "program": "our DFT code", "known_error": "In our tests on 61 crystals, our DFT code and VASP agreed within 0.05 eV on a centre and 1 point on a share nine times in ten, but another choice of orbitals often changes a share by 10 to 60% of itself, and typically moves a centre by 0.1 eV, or by 0.3 for an early metal's d and 0.7 for a metal's p."}, "notes": ["Our DFT code projects the states on free atoms' orbitals, made orthogonal by Löwdin's method, and our own script averages over energy, so counts and shares are approximate.", "A shell's centre is the mean energy of the middle 80% of its filled states, over all its element's atoms, and its marks are the means around their 10% and 90% points. Its count includes its share of the bonds, so a formally empty shell has one too.", "What a shell has below the lowest energy that is counted, as in the 2s bands of N, O and F, is left out, so its count can be short.", "Energies are from the valence-band top, and states are counted down to −12 eV, or −17 for K 3p. A shell may have gaps between its marks, so its centre is a mean and needn't be a level. Weight in a distant band can pull a mark far out, and the centre too.", "The shares of the highest filled and the lowest empty state are means over any states that are degenerate with them. Those within 0.3 eV can differ, since a flatter band nearby can outweigh that state.", "The rest of the states lies in shells that aren't named, such as most elements' outer s, or in no orbital, as between the atoms. Most metals' empty p shells aren't projected on, so their neighbours' counts and shares take in part of that weight.", "The remaining notes are on the crystal's structure and ground state.", "In a wide-gap oxide of Ti, V, Nb, Ta, Mo or W, the gap in r²SCAN is typically 0 to 15% below the measured edge of absorption, by our tests."], "structure": {"cell": {"a": 5.892, "c": 14.841}, "sites": [["K", "2c", "1/3", "2/3", 0.25], ["K", "4f", "1/3", "2/3", 0.5498], ["Mo", "4e", 0, 0, 0.1387], ["O", "12k", 0.1565, 0.313, 0.093], ["F", "6h", 0.8605, 0.721, 0.25]], "relaxed_in": "r²SCAN", "starting_structure": "a guess, made by putting other elements into another crystal's structure, and relaxing or resizing it with learned potentials"}, "values": {"filled_shells": {"K 3p": {"electrons_per_atom": 6.0, "centre_eV": -10.83, "lower_mark_eV": -11.0, "upper_mark_eV": -10.7}, "Mo 4d": {"electrons_per_atom": 3.4, "centre_eV": -3.44, "lower_mark_eV": -4.8, "upper_mark_eV": -2.0}, "O 2p": {"electrons_per_atom": 4.7, "centre_eV": -1.51, "lower_mark_eV": -3.6, "upper_mark_eV": -0.4}, "F 2p": {"electrons_per_atom": 5.6, "centre_eV": -3.36, "lower_mark_eV": -4.9, "upper_mark_eV": -1.9}}, "shares_within_0.3_eV_of_the_valence_band_top_percent": {"O 2p": 97, "F 2p": 2, "the rest": 1}, "shares_within_0.3_eV_of_the_conduction_band_bottom_percent": {"Mo 4d": 58, "O 2p": 28, "F 2p": 5, "the rest": 8}, "shares_of_the_highest_filled_state_percent": {"O 2p": 97, "F 2p": 2, "the rest": 1}, "shares_of_the_lowest_empty_state_percent": {"Mo 4d": 55, "O 2p": 23, "F 2p": 9, "the rest": 13}}, "ground_state": {"method": "r²SCAN", "program": "our DFT code", "energy_above_hull_meV_per_atom": 0, "magnetic_order": "none"}, "notes_on_the_results": {"notes": ["The highest energy at which K 3p holds most of the states is −10.65 eV, and the next band begins 5.40 eV above that."]}, "run_times": {"this_property": ["Our DFT code, r²SCAN single point with density of states (28 atoms, 75 k-points, 484-point k-mesh for the density of states): 41 s on 16 vCPUs (Intel Xeon)."]}}